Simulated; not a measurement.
{"material": "P6₃/mmc MnTe(10-12) on Amm2 BaTiO₃(100)", "family": "junctions of semiconductors and insulators", "design": {"substrate": "BaTiO3 Amm2", "film": "MnTe", "fit": 1}, "method": "One abrupt interface between two stoichiometric slabs in vacuum, at 0 K, with the film strained to the substrate. Indices are on the axes of each space group's standard setting. Each crystal was relaxed beforehand in r²SCAN+rVV10 in VASP. The learned potential PET-MAD ranked its faces and endings, and with D3 chose the arrangement, and but for magnetic metals and some other magnets set the film's thinning and inner displacements and each slab's far face, which DFT holds as they are. r²SCAN+rVV10 in our DFT code (PAW, 480 eV, dipole correction) relaxed up to 6 Å on each side of the interface, and the same atoms of each slab alone, for up to three pairs of endings. The values are those of the pair with the highest work of separation less the cost of its two cuts, which is the potential's less what the bare slabs gain in DFT. Band edges are those of the unstrained bulk crystals in HSE06, plus any spin–orbit shift from r²SCAN in VASP, lined up by the atoms' potentials in each slab's middle, and followed to the interface along any field there.", "check_against_measurements": {"summary": "The valence offsets were compared with published measurements on 103 pairs, whatever face was measured, and the conduction offsets on 40, many of them derived from measured gaps. They were 0.91 and 0.93 eV off (root mean square). Half of the valence offsets were within 0.38 eV, but 19 missed by over 1 eV, and the worst by 3.9 eV. Sorted afterwards, those with a face that is said to be made neutral by a partly filled plane, or with a warning of a field, did no better than predicting no change, and those with a gap of over 6 eV were about 1.2 eV off. The work and the dipole are unchecked. About a fifth of the library was added after this comparison: most of its magnets, ordered alloys and semimetals, every crystal of over 24 atoms, and those with Pr, Nd or a noble gas.", "properties": {"valence offset": {"bar": "missed, with a mean error in a change of 0.92 eV, against a bar of 0.35 and 1.76 for predicting no change", "least_change_taken_as_resolved": "0.95 eV"}, "conduction offset": {"bar": "missed, with a mean error in a change of 0.70 eV, against a bar of 0.35 and 1.42 for predicting no change", "least_change_taken_as_resolved": "0.95 eV"}}}, "warnings": ["HSE06 can miss a magnet's gap by over 1 eV. It makes those of iron(III)'s and chromium(III)'s oxides too wide, and those of manganese(II)'s compounds too narrow.", "Nothing tests how far the two crystals would react in time, or whether this interface could be grown. Other faces, endings or oxygen contents can give very different values."], "caution": "Some of these results are doubtful; see the notes after them.", "substrate": {"formula": "BaTiO3", "space_group": "Amm2", "lattice_lengths_A": [3.972, 5.668, 5.683], "face": "(100)", "cells_in_the_ending": 1, "outer_planes_before_relaxing": "TiO₂, BaO at 2.0 Å", "on_the_relaxed_bare_face": "each element's outermost atom lies at a depth of 0.0 Å for O, 0.1 Å for Ti and 1.9 Å for Ba", "hse06_gap_eV": 3.52, "r2scan_rvv10_gap_without_spin_orbit_coupling_eV": 2.44, "spin_orbit_coupling_included": true, "bare_ionisation_energy_eV": 7.51, "bare_electron_affinity_eV": 3.99}, "film": {"formula": "MnTe", "space_group": "P6_3/mmc", "lattice_lengths_A": [4.113, 4.113, 6.571], "face": "(10-12)", "cells_in_the_ending": 1, "outer_planes_before_relaxing": "Te, Mn₂ at 0.4 Å, Te at 0.8 Å, Te at 2.4 Å", "on_the_relaxed_bare_face": "each element's outermost atom lies at a depth of 0.0 Å for Te and 0.6 Å for Mn", "space_group_note": "The group is that without the spins. The cell was relaxed in a magnetic order of lower symmetry.", "note": "The lattice lengths are the unstrained crystal's, and the bare levels the strained film's.", "hse06_gap_eV": 1.07, "r2scan_rvv10_gap_without_spin_orbit_coupling_eV": 0.75, "spin_orbit_coupling_included": true, "bare_ionisation_energy_eV": 4.59, "bare_electron_affinity_eV": 3.52}, "fit": "2 cells of MnTe(10-12) on 5 of BaTiO₃(100), with [1-210] along [011], in 80.5 Å² and 205 atoms; the film is strained by +3.5% and −2.4% in the plane and −0.3% along its normal", "values": {"valence_offset_eV": 3.48, "conduction_offset_eV": 1.03, "work_of_separation_J_per_m2": 0.88, "shortest_distance_across_A": 2.11, "interface_dipole_eV": 0.56, "alignment": "staggered (type II), with the lower conduction edge in BaTiO₃ and the higher valence edge in MnTe"}, "standard_errors": {"valence_offset_eV": 0.2, "conduction_offset_eV": 0.2, "interface_dipole_eV": 0.2}, "definitions": {"valence_offset_eV": "The film's valence edge less the substrate's.", "conduction_offset_eV": "The film's conduction edge less the substrate's.", "work_of_separation_J_per_m2": "The energy to part the interface into two relaxed slabs, with the film still strained.", "shortest_distance_across_A": "The shortest distance between an atom of the substrate and one of the film.", "interface_dipole_eV": "How far joining raises the film's levels against the substrate's, from where a common vacuum level puts them.", "standard_errors": "Rough allowances for tied endings, a field in a slab, charge in r²SCAN's bands or a semimetal's gap on the k-mesh. They aren't statistical, and leave out the method's own error."}, "search": ["the learned potential PET-MAD, with D3's dispersion, relaxed 32 placings of 2 pairs of endings, and has a work of separation of 1.09 J/m² for this one", "BaTiO₃ ends, before relaxing and in one cell of its face, in TiO₂, BaO at 2.0 Å", "MnTe ends, before relaxing and in one cell of its face, in Te, Mn₂ at 0.4 Å, Te at 0.8 Å, Te at 2.4 Å", "the potential has no spin, and was given Mg in place of Mn"], "other_endings": ["in the same DFT with BaTiO₃ ending in BaO, TiO₂ at 2.0 Å, which ranks 0.20 J/m² behind: valence offset +1.72 eV, conduction offset −0.73 eV, dipole +2.40 eV and work of separation 0.68 J/m², with a bare ionisation energy of 3.91 eV for BaTiO₃ and Mn–O nearest across (its joined cell's furthest atom, of O, moved 1.01 Å; less sure, for the start of a reaction or of mixing)"], "bonding": "shortest distance across 2.11 Å (Mn–O, the film's atom first); contacts within 1.17 times their covalent radii and 0.7 Å of both atoms' shortest: Mn–O 9.9 per nm² at 2.11–2.37 Å, Te–Ti 5.0 per nm² at 2.72–3.13 Å", "magnetism": ["bulk MnTe is antiferromagnetic, with 4.3 µB on Mn, which came lowest from 6 collinear starts in VASP's r²SCAN before it was relaxed, by 33 meV for each magnetic atom; longer and non-collinear orders weren't tried, and the real crystal's may differ", "in our DFT code's spheres, which differ from VASP's, its magnetic atoms nearest the interface have 4.0 to 4.1 µB on Mn, against 4.3 to 4.4 µB on Mn at the bare face; inside the slab they have 4.3 to 4.4 µB on Mn", "MnTe's cells are counted as magnetic ones, and its slab's moments needn't cancel", "MnTe's spin–orbit shifts are for one arbitrary direction of its spins", "with spins started as in the bulk, the joined cell has 0.0 µB, and its parts 0.0"], "moments_of_the_structures_atoms_bohr_magnetons": [-0.0, -0.0, -0.0, -0.0, 0.0, -0.0, -0.0, -0.0, 0.0, 0.0, -0.0, 0.0, -0.0, 0.0, 0.0, 0.0, 0.0, -0.0, -0.0, -0.0, -0.0, 0.0, 0.02, -0.05, -0.04, -0.0, -0.0, -0.0, 0.0, 0.0, -0.0, -0.0, -0.0, 0.0, 0.0, -0.0, 0.0, -0.0, 0.0, 0.0, -0.0, 0.0, -0.02, 0.0, 0.0, -0.0, 0.0, -0.06, 0.02, 0.0, -0.0, -0.0, -0.0, 0.0, 0.0, -0.0, -0.0, -0.0, 0.0, 0.0, -0.0, 0.0, -0.0, 0.0, 0.0, -0.0, 0.0, -0.01, 0.0, 0.0, -0.0, 0.0, -0.03, 0.0, -0.0, -0.0, -0.0, -0.0, 0.0, 0.0, -0.0, -0.0, -0.0, 0.0, 0.0, -0.0, 0.0, -0.01, 0.0, 0.0, -0.0, 0.0, -0.02, 0.0, 0.0, 0.0, 0.0, -0.01, 0.0, 0.03, -0.0, -0.0, -0.0, 0.0, 0.0, -0.0, 0.0, -0.0, 0.0, 0.0, -0.0, 0.0, 0.0, 0.0, 0.0, 0.0, -0.0, 0.02, -0.0, -0.0, 0.0, -0.0, 0.06, 0.05, 0.01, -0.02, 4.39, -4.45, -0.0, 0.02, 4.46, -4.41, -0.01, 0.0, 4.36, -4.37, -0.0, 0.0, 4.35, -4.36, -0.0, 0.0, 4.34, -4.36, -0.0, -0.0, 4.35, -4.35, -0.0, -0.0, 4.34, -4.36, -0.02, 0.0, 4.29, -4.36, 0.01, -0.03, 4.39, -4.29, 0.1, 0.01, 4.0, -4.11, -0.06, -0.02, 4.39, -4.45, -0.0, 0.02, 4.46, -4.41, -0.01, 0.0, 4.36, -4.37, -0.0, 0.0, 4.35, -4.36, -0.0, 0.0, 4.35, -4.36, -0.0, -0.0, 4.35, -4.35, 0.0, 0.0, 4.34, -4.37, -0.0, 0.0, 4.29, -4.38, 0.01, -0.01, 4.42, -4.3, 0.0, 0.01, 3.94, -4.28, 0.01], "structure": {"cell_A": [[4.013, 0.0, 0.0], [0.053, 20.067, 0.0], [0.0, 0.0, 57.6]], "symbols": "Ba O Ti O O Ba O Ti O O Ba O Ti O O Ba O Ti O O Ba O Ti O O Ba O Ti O O Ba O Ti O O Ba O Ti O O Ba O Ti O O Ba O Ti O O Ba O Ti O O Ba O Ti O O Ba O Ti O O Ba O Ti O O Ba O Ti O O Ba O Ti O O Ba O Ti O O Ba O Ti O O Ba O Ti O O Ba O Ti O O Ba O Ti O O Ba O Ti O O Ba O Ti O O Ba O Ti O O Ba O Ti O O Te Mn Mn Te Te Mn Mn Te Te Mn Mn Te Te Mn Mn Te Te Mn Mn Te Te Mn Mn Te Te Mn Mn Te Te Mn Mn Te Te Mn Mn Te Te Mn Mn Te Te Mn Mn Te Te Mn Mn Te Te Mn Mn Te Te Mn Mn Te Te Mn Mn Te Te Mn Mn Te Te Mn Mn Te Te Mn Mn Te Te Mn Mn Te Te Mn Mn Te", "substrate_atoms": 125, "positions_from_the_learned_potential_A": [[0.06, 20.06, 7.22], [2.07, 2.06, 7.18], [1.98, 1.97, 9.07], [2.05, 0.07, 9.08], [0.07, 2.05, 9.08], [0.01, 0.0, 11.12], [2.07, 2.06, 11.11], [1.97, 1.97, 13.08], [2.06, 0.08, 13.08], [0.09, 2.06, 13.08], [0.01, 0.01, 15.07], [2.07, 2.06, 15.07], [1.97, 1.97, 17.05], [2.06, 0.08, 17.05], [0.09, 2.06, 17.05], [0.01, 0.01, 19.04], [2.07, 2.06, 19.04], [1.96, 2.03, 20.97], [2.07, 0.09, 21.05], [0.11, 2.06, 21.08], [0.02, 0.01, 22.95], [2.06, 2.01, 23.19], [1.98, 1.91, 25.06], [2.14, 19.86, 25.18], [0.09, 1.6, 25.17], [0.02, 4.01, 7.22], [2.08, 6.08, 7.18], [1.99, 5.99, 9.07], [2.06, 4.08, 9.08], [0.08, 6.06, 9.08], [0.02, 4.02, 11.12], [2.08, 6.08, 11.11], [1.98, 5.98, 13.08], [2.07, 4.09, 13.08], [0.1, 6.07, 13.08], [0.02, 4.02, 15.07], [2.08, 6.08, 15.07], [1.98, 5.98, 17.05], [2.07, 4.09, 17.05], [0.1, 6.07, 17.05], [0.02, 4.02, 19.04], [2.08, 6.08, 19.04], [1.97, 5.97, 21.05], [2.09, 4.04, 21.09], [0.13, 6.03, 21.06], [0.02, 4.05, 23.22], [2.12, 6.02, 23.04], [1.93, 6.41, 24.98], [2.08, 3.67, 25.51], [0.16, 6.13, 24.94], [0.03, 8.02, 7.22], [2.09, 10.09, 7.18], [2.01, 10.0, 9.07], [2.07, 8.1, 9.08], [0.09, 10.07, 9.08], [0.03, 8.03, 11.12], [2.09, 10.09, 11.11], [1.99, 9.99, 13.08], [2.08, 8.11, 13.08], [0.11, 10.08, 13.08], [0.03, 8.03, 15.07], [2.09, 10.09, 15.07], [1.99, 9.99, 17.05], [2.08, 8.11, 17.05], [0.11, 10.08, 17.05], [0.03, 8.03, 19.04], [2.09, 10.09, 19.04], [1.99, 9.99, 20.99], [2.07, 8.11, 21.05], [0.11, 10.1, 21.01], [4.02, 8.13, 23.0], [2.09, 10.17, 22.99], [1.91, 10.21, 24.98], [2.06, 8.2, 24.87], [0.15, 10.16, 24.98], [0.04, 12.04, 7.22], [2.1, 14.1, 7.18], [2.02, 14.01, 9.07], [2.08, 12.11, 9.08], [0.1, 14.09, 9.08], [0.04, 12.04, 11.12], [2.1, 14.1, 11.11], [2.0, 14.01, 13.08], [2.09, 12.12, 13.08], [0.12, 14.1, 13.08], [0.04, 12.05, 15.07], [2.1, 14.1, 15.07], [2.0, 14.01, 17.05], [2.09, 12.12, 17.05], [0.12, 14.1, 17.05], [0.04, 12.05, 19.04], [2.1, 14.1, 19.04], [2.02, 14.0, 20.92], [2.09, 12.16, 21.0], [0.12, 14.11, 21.01], [0.05, 12.05, 22.97], [2.1, 14.11, 23.01], [2.14, 14.02, 24.82], [2.07, 12.2, 24.9], [0.04, 14.29, 25.18], [0.05, 16.05, 7.22], [2.11, 18.12, 7.18], [2.03, 18.03, 9.07], [2.09, 16.12, 9.08], [0.11, 18.1, 9.08], [0.05, 16.06, 11.12], [2.11, 18.12, 11.11], [2.01, 18.02, 13.08], [2.1, 16.14, 13.08], [0.13, 18.11, 13.08], [0.05, 16.06, 15.07], [2.11, 18.12, 15.07], [2.01, 18.02, 17.05], [2.1, 16.14, 17.05], [0.13, 18.11, 17.05], [0.05, 16.06, 19.04], [2.11, 18.12, 19.04], [2.03, 18.04, 20.95], [2.1, 16.15, 21.0], [0.14, 18.11, 21.01], [0.08, 16.08, 22.9], [2.11, 18.08, 23.01], [2.08, 18.0, 24.91], [2.04, 16.03, 24.93], [0.12, 18.02, 25.07], [0.17, 16.88, 50.42], [0.18, 19.72, 49.64], [2.18, 14.97, 49.8], [0.13, 2.56, 49.67], [2.18, 19.4, 47.76], [2.13, 2.32, 47.48], [0.17, 17.22, 47.51], [2.17, 15.23, 46.96], [0.13, 2.0, 45.27], [0.16, 14.98, 44.88], [2.19, 20.0, 44.88], [0.17, 17.94, 44.48], [2.17, 14.74, 42.86], [2.18, 17.7, 42.47], [0.13, 2.65, 42.47], [2.13, 0.58, 42.08], [0.17, 17.45, 40.46], [0.13, 0.34, 40.06], [2.17, 15.39, 40.06], [0.13, 3.29, 39.67], [2.13, 0.1, 38.05], [2.14, 3.05, 37.66], [0.17, 18.1, 37.66], [2.17, 16.04, 37.26], [0.13, 2.81, 35.64], [0.17, 15.79, 35.25], [2.13, 0.74, 35.25], [0.18, 18.75, 34.86], [2.17, 15.55, 33.24], [2.18, 18.5, 32.84], [0.14, 3.45, 32.84], [2.13, 1.42, 32.37], [0.17, 18.29, 30.81], [0.11, 1.04, 30.24], [2.16, 16.1, 30.34], [0.16, 14.1, 29.85], [2.1, 1.06, 28.07], [0.16, 16.07, 26.21], [0.07, 19.9, 26.3], [2.18, 17.28, 27.74], [0.15, 6.84, 50.42], [0.15, 9.68, 49.64], [2.16, 4.93, 49.8], [0.16, 12.59, 49.67], [2.16, 9.37, 47.76], [2.16, 12.35, 47.48], [0.15, 7.19, 47.51], [2.15, 5.19, 46.96], [0.16, 12.03, 45.27], [0.14, 4.95, 44.88], [2.16, 9.97, 44.88], [0.15, 7.9, 44.48], [2.14, 4.71, 42.86], [2.15, 7.66, 42.47], [0.16, 12.68, 42.47], [2.16, 10.61, 42.08], [0.14, 7.42, 40.46], [0.15, 10.37, 40.06], [2.15, 5.36, 40.06], [0.16, 13.33, 39.67], [2.16, 10.13, 38.05], [2.17, 13.08, 37.66], [0.15, 8.07, 37.66], [2.15, 6.0, 37.26], [0.16, 12.84, 35.64], [0.14, 5.76, 35.25], [2.16, 10.78, 35.25], [0.15, 8.71, 34.86], [2.15, 5.52, 33.24], [2.15, 8.47, 32.84], [0.16, 13.49, 32.84], [2.17, 11.39, 32.29], [0.15, 8.15, 30.84], [0.18, 11.27, 30.1], [2.14, 5.98, 30.41], [0.14, 3.98, 29.78], [2.18, 10.67, 27.89], [2.15, 3.84, 27.55], [0.2, 8.64, 28.07], [2.24, 6.67, 27.66]], "relaxed_positions_A": [[0.06, 20.06, 7.22], [2.07, 2.06, 7.18], [1.98, 1.97, 9.07], [2.05, 0.07, 9.08], [0.07, 2.05, 9.08], [0.01, 0.0, 11.12], [2.07, 2.06, 11.11], [1.97, 1.97, 13.08], [2.06, 0.08, 13.08], [0.09, 2.06, 13.08], [0.01, 0.01, 15.07], [2.07, 2.06, 15.07], [1.97, 1.97, 17.05], [2.06, 0.08, 17.05], [0.09, 2.06, 17.05], [0.01, 0.01, 19.04], [2.07, 2.06, 19.04], [1.96, 2.03, 21.0], [2.07, 0.09, 21.05], [0.11, 2.06, 21.08], [0.03, 0.01, 22.98], [2.07, 2.02, 23.2], [2.0, 1.94, 25.08], [2.12, 19.87, 25.15], [0.09, 1.65, 25.17], [0.02, 4.01, 7.22], [2.08, 6.08, 7.18], [1.99, 5.99, 9.07], [2.06, 4.08, 9.08], [0.08, 6.06, 9.08], [0.02, 4.02, 11.12], [2.08, 6.08, 11.11], [1.98, 5.98, 13.08], [2.07, 4.09, 13.08], [0.1, 6.07, 13.08], [0.02, 4.02, 15.07], [2.08, 6.08, 15.07], [1.98, 5.98, 17.05], [2.07, 4.09, 17.05], [0.1, 6.07, 17.05], [0.02, 4.02, 19.04], [2.08, 6.08, 19.04], [1.97, 5.98, 21.07], [2.09, 4.04, 21.09], [0.12, 6.04, 21.06], [0.02, 4.06, 23.23], [2.11, 6.01, 23.05], [1.94, 6.4, 25.0], [2.08, 3.71, 25.5], [0.15, 6.12, 24.95], [0.03, 8.02, 7.22], [2.09, 10.09, 7.18], [2.01, 10.0, 9.07], [2.07, 8.1, 9.08], [0.09, 10.07, 9.08], [0.03, 8.03, 11.12], [2.09, 10.09, 11.11], [1.99, 9.99, 13.08], [2.08, 8.11, 13.08], [0.11, 10.08, 13.08], [0.03, 8.03, 15.07], [2.09, 10.09, 15.07], [1.99, 9.99, 17.05], [2.08, 8.11, 17.05], [0.11, 10.08, 17.05], [0.03, 8.03, 19.04], [2.09, 10.09, 19.04], [1.99, 10.0, 21.01], [2.08, 8.1, 21.05], [0.11, 10.1, 21.01], [4.02, 8.13, 23.02], [2.09, 10.16, 23.0], [1.91, 10.2, 24.99], [2.06, 8.2, 24.88], [0.15, 10.17, 24.98], [0.04, 12.04, 7.22], [2.1, 14.1, 7.18], [2.02, 14.01, 9.07], [2.08, 12.11, 9.08], [0.1, 14.09, 9.08], [0.04, 12.04, 11.12], [2.1, 14.1, 11.11], [2.0, 14.01, 13.08], [2.09, 12.12, 13.08], [0.12, 14.1, 13.08], [0.04, 12.05, 15.07], [2.1, 14.1, 15.07], [2.0, 14.01, 17.05], [2.09, 12.12, 17.05], [0.12, 14.1, 17.05], [0.04, 12.05, 19.04], [2.1, 14.1, 19.04], [2.01, 14.02, 20.94], [2.09, 12.14, 21.0], [0.12, 14.1, 21.02], [0.05, 12.05, 22.98], [2.1, 14.09, 23.01], [2.12, 14.02, 24.84], [2.07, 12.19, 24.9], [0.05, 14.27, 25.16], [0.05, 16.05, 7.22], [2.11, 18.12, 7.18], [2.03, 18.03, 9.07], [2.09, 16.12, 9.08], [0.11, 18.1, 9.08], [0.05, 16.06, 11.12], [2.11, 18.12, 11.11], [2.01, 18.02, 13.08], [2.1, 16.14, 13.08], [0.13, 18.11, 13.08], [0.05, 16.06, 15.07], [2.11, 18.12, 15.07], [2.01, 18.02, 17.05], [2.1, 16.14, 17.05], [0.13, 18.11, 17.05], [0.05, 16.06, 19.04], [2.11, 18.12, 19.04], [2.03, 18.05, 20.98], [2.1, 16.13, 21.0], [0.13, 18.11, 21.01], [0.08, 16.08, 22.92], [2.11, 18.07, 23.0], [2.11, 18.0, 24.91], [2.05, 16.03, 24.92], [0.1, 18.01, 25.03], [0.18, 16.82, 50.26], [0.18, 19.66, 49.48], [2.18, 14.91, 49.64], [0.13, 2.5, 49.52], [2.18, 19.34, 47.6], [2.14, 2.26, 47.32], [0.17, 17.16, 47.35], [2.17, 15.17, 46.8], [0.13, 1.94, 45.11], [0.17, 14.93, 44.72], [2.19, 19.95, 44.72], [0.17, 17.88, 44.33], [2.17, 14.69, 42.7], [2.18, 17.64, 42.31], [0.13, 2.59, 42.31], [2.14, 0.52, 41.92], [0.17, 17.4, 40.3], [0.13, 0.28, 39.9], [2.17, 15.33, 39.9], [0.14, 3.23, 39.51], [2.13, 0.04, 37.89], [2.14, 2.99, 37.5], [0.18, 18.04, 37.5], [2.18, 15.98, 37.1], [0.13, 2.75, 35.48], [0.17, 15.73, 35.09], [2.14, 0.69, 35.09], [0.18, 18.69, 34.7], [2.17, 15.49, 33.08], [2.18, 18.44, 32.68], [0.14, 3.4, 32.68], [2.13, 1.38, 32.28], [0.17, 18.28, 30.75], [0.11, 1.06, 30.23], [2.17, 16.07, 30.33], [0.16, 14.13, 29.83], [2.1, 1.09, 28.09], [0.15, 16.06, 26.29], [0.11, 19.93, 26.41], [2.16, 17.28, 27.76], [0.15, 6.78, 50.26], [0.15, 9.62, 49.48], [2.16, 4.88, 49.64], [0.16, 12.53, 49.52], [2.16, 9.31, 47.6], [2.16, 12.29, 47.32], [0.15, 7.13, 47.35], [2.15, 5.14, 46.8], [0.16, 11.97, 45.11], [0.14, 4.89, 44.72], [2.16, 9.91, 44.72], [0.15, 7.85, 44.33], [2.15, 4.65, 42.7], [2.15, 7.6, 42.31], [0.16, 12.62, 42.31], [2.16, 10.56, 41.92], [0.15, 7.36, 40.3], [0.15, 10.31, 39.9], [2.15, 5.3, 39.9], [0.16, 13.27, 39.51], [2.16, 10.07, 37.89], [2.17, 13.02, 37.5], [0.15, 8.01, 37.5], [2.15, 5.94, 37.1], [0.16, 12.78, 35.48], [0.14, 5.7, 35.09], [2.16, 10.72, 35.09], [0.15, 8.65, 34.7], [2.15, 5.46, 33.08], [2.16, 8.41, 32.68], [0.16, 13.43, 32.68], [2.17, 11.37, 32.18], [0.15, 8.12, 30.78], [0.18, 11.26, 30.07], [2.14, 5.97, 30.36], [0.13, 3.99, 29.73], [2.17, 10.61, 27.93], [2.14, 3.89, 27.6], [0.2, 8.65, 28.1], [2.22, 6.71, 27.69]], "largest_force_eV_per_A": 0.066}, "notes_on_the_results": {"warnings": ["The slab of BaTiO₃ carries a field, by which its levels are put 0.22 eV lower at the interface than in its middle. The values are less sure for that.", "In r²SCAN's narrower gaps the two crystals' bands overlap, so charge that passes between them may make the offsets too small.", "The joined cell has rearranged, moving an atom of Mn in MnTe by 3.4 Å, and another search could end elsewhere.", "The crystals have begun to react or mix, and the values include that. These atoms have lost at least half of their shortest bonds to their own crystal, and are bonded to the other: 1 O of BaTiO₃ (from Ti to Mn) and 1 Mn of MnTe (from Te to O)."]}, "run_times": ["structure search with the learned potential PET-MAD and D3 (205 atoms): 1,587 s on 16 vCPUs (AMD EPYC).", "r²SCAN+rVV10 potentials and edges of a bulk crystal in our DFT code, 2 runs (4 to 5 atoms): 6 to 17 s each on 16 vCPUs (AMD EPYC, Intel Xeon).", "HSE06 band edges of a bulk crystal in our DFT code, 2 runs (4 to 5 atoms): 14 to 19 s each on 16 vCPUs (AMD EPYC, Intel Xeon).", "r²SCAN+rVV10 relaxation of a slab in our DFT code, 2 runs (205 atoms): 2,012 to 2,450 s each on 60 vCPUs (Intel Xeon).", "r²SCAN+rVV10 single point of a slab in our DFT code, 2 runs (205 atoms): 870 to 913 s each on 60 vCPUs (Intel Xeon).", "r²SCAN+rVV10 relaxation of a slab in our DFT code, 3 runs (80 to 125 atoms): 196 to 611 s each on 16 vCPUs (Intel Xeon).", "r²SCAN+rVV10 single point of a slab in our DFT code, 3 runs (80 to 125 atoms): 108 to 258 s each on 16 vCPUs (AMD EPYC, Intel Xeon)."]}